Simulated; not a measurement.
{"property": "local vibrational modes of a defect", "host": "fluorite CaF₂", "formula": "CaF2", "defect": "Na on a site of Ca paired with an interstitial F", "symbol": "Na_Ca–F_i", "charge": "0", "space_group_of_the_host": "Fm-3m", "series": ["Local modes of an interstitial F paired with another defect, in fluorite CaF₂", "Local modes of Na_Ca–F_i in fluorite CaF₂, by charge", "Local modes of Na_Ca–F_i(0) across hosts"], "method": "Every value is calculated by DFT, and not measured, in the plane-wave PAW program VASP 6.6.1, and is in the meta-GGA r²SCAN unless it's under another method's name. The cell has 120 sites, on the lattice of r²SCAN in our DFT code, with one mean-value k-point, a cutoff of 500 eV and the PAW files Ca_sv_GW, F_GW_new and Na_pv. Each run began with a rough one in PBEsol. The form and spin that it starts from were the lowest at this charge in HSE06, in a search of many sites, shapes and spins in our DFT code, on an earlier build, in which this charge is stable for some Fermi levels. That leaves out states whose carrier spreads into the host's bands. Such a search misses a lower form in about 4% of cases. r²SCAN relaxed that start, and moved each light atom (F#2 and Na#1) by ±0.02 Å along three axes. The other force constants began as the perfect supercell's in r²SCAN, with guessed springs for new bonds. Those that a local mode needs were then calculated, by further moves along it, until at least 95% of it lay along calculated moves. That analysis is by our own code. To compare methods, r²SCAN, the screened hybrid HSE06 and the GGAs PBEsol and RPBE were each set to relax the defect in a cell of 72 sites with one k-point, and to move it there along the highest of those modes, up to three (only the highest of a degenerate set), allowing for a small change in their shape. All keep that one lattice. Each method's own would change its values. There is no dispersion term, spin–orbit coupling, temperature or zero-point expansion of the lattice.", "lab_check": "For modes of heavier atoms, r²SCAN passed a check against 45 measured lines in semiconductors, with none in an oxide. It found no mode for one. Its harmonic values of the rest were 2.0% off on average and 9% at worst, and its changes between defects in one host were 8% off, with the right sign in 269 of the 270 that were over 3%. HSE06 was about 2% off, and PBEsol and RPBE 3 to 4% too low. Over both H and heavier atoms, 45 isotope shifts were 4.6% off. Most of the measured lines were read in abstracts, reviews and tables, and no mode in a gap of the host's bands was among them.", "known_error": "Most defects' modes in such crystals differ by under 3% between this cell and a smaller one. But among those for which the smaller was given up, as here, they differed by up to 15%, and no cell larger than this one was tried. Harder PAW files at 950 eV changed 115 defects' modes by 0.5% on average and 7% at most. Moving every atom changed three defects' by at most 0.2%. A mode near a band's edge can count as local in one cell and not in another, and one can be missed if it's weakly localised, above all in a gap, or if it lies mostly on a displaced neighbour. Under 1,000 cm⁻¹ HSE06's values, which come from its forces, are now and then rough. ", "definitions": "A local mode here lies outside the perfect crystal's phonon bands (over 1% above their top, or in a gap and 2.5% clear of them), and has at least 30% of its kinetic energy on the light atoms and their neighbours. The defect's other atoms may have modes of their own, which are given apart, and only where they were calculated and lie over 2% above the bands. The point group is that of the atoms within about 3 Å of the defect, to 0.05 Å. Modes that it makes degenerate are given as one, at their mean, since the cell's shape and its k-points can split them, and can lower the point group too. Wavenumbers are harmonic unless they're called anharmonic, and are for each element's commonest isotope. Whether a mode shows in infrared absorption or Raman scattering isn't calculated. A light atom's force constants and own wavenumbers are with every other atom held, along its three principal axes, and aren't lines of a spectrum. Its quartiles are those of the wavenumbers among which its kinetic energy along that axis is shared once all atoms move. Inside the host's bands these are rough, since they rest mostly on the perfect crystal's force constants, and are no sharp lines. A small v is a vacancy.", "notes": ["In the search r²SCAN preferred a somewhat different structure, so in r²SCAN this one may be metastable.", "As r²SCAN relaxed it, a distance about the light atoms changed by 0.26 Å, so this may not be the searched form.", "A smaller cell, of 72 sites, was tried first and given up. A light atom's bond came out 14.1% off the search's.", "HSE06 has no values, as by our test it relaxed to another structure, or put the unpaired electrons elsewhere.", "PBEsol has no value for a mode that may mix strongly with others in that method, or that it found unstable.", "RPBE has no value for a mode that may mix strongly with others in that method, or that it found unstable."], "structure_in_r²SCAN": {"shape": "One Na lies 0.38 Å from an 8-fold site of Ca, with 7 F at 2.20 to 2.48 Å. One F lies between the sites, with 2 F at 1.69 to 1.76 Å, 1 Na at 2.20 Å and 1 Ca at 2.29 Å. Those two atoms are 2.20 Å apart.", "point_group": "Cs", "atoms_Å": {"Na#1": "0.000 0.000 0.000", "F#2": "1.547 0.131 -1.553", "F#3": "1.552 1.816 -1.554", "F#4": "1.651 -1.624 -1.661", "F#5": "-1.201 -1.405 1.201", "F#6": "-1.188 1.440 1.184", "Ca#7": "3.161 -0.009 -3.170", "F#8": "1.652 -1.388 1.110", "F#9": "-1.106 -1.395 -1.651", "F#10": "1.667 1.443 1.127", "F#11": "-1.131 1.441 -1.671"}, "largest_force_left_eV/Å": 0.007}, "electrons_in_r²SCAN": {"net_spin_μB": 0, "least_gap_within_one_spin_at_the_k_point_eV": 1.48, "energies_of_other_net_spins_above_it_unrelaxed_with_72_sites_and_one_k_point_eV": {"2 μB": 1.51}}, "top_of_the_host's_phonon_bands_in_r²SCAN": "440 cm⁻¹, from the force constants of a perfect cell of 120 sites. Those lack the long-range field of the longest longitudinal optical waves, which may lie higher, or in a gap. Without that field a gap among the optical bands can also close, and a mode in it then isn't listed.", "local_modes": [{"r²SCAN_wavenumber_cm⁻¹": 611, "degeneracy": 1, "lies": "39% above the host's phonon bands", "motion": "F#2 moves to and fro between F#3 and F#4, lengthening one distance as it shortens the other: an asymmetric stretch.", "shares_of_its_kinetic_energy": {"F#2": 0.53, "F#3": 0.25, "F#4": 0.14}, "moves_for_a_longest_of_1": {"Na#1": "0.00 -0.06 0.00", "F#2": "0.02 -1.00 -0.02", "F#3": "-0.01 0.69 0.01", "F#4": "0.00 0.52 0.01", "Ca#7": "0.00 -0.08 0.00", "F#8": "0.00 0.03 0.04", "F#9": "-0.04 0.03 0.00", "F#10": "0.00 0.02 -0.05", "F#11": "0.05 0.03 0.00"}, "changes_of_bonds_with_those_moves": {"F#2–F#3": 1.69, "F#2–F#4": -1.51}, "direction_of_F#2's_move": "2° from a ⟨100⟩ direction", "by_method_with_72_sites_and_one_k_point_cm⁻¹": {"r²SCAN": 611, "PBEsol": 604, "RPBE": 602}, "methods'_range_as_%_of_their_mean": 1.4}, {"r²SCAN_wavenumber_cm⁻¹": 462, "degeneracy": 1, "lies": "5% above the host's phonon bands, but so near them that the longest longitudinal optical waves, which the cell lacks, may reach it", "motion": "It mainly stretches Ca#7–F#2.", "shares_of_its_kinetic_energy": {"F#2": 0.41, "Ca#7": 0.15, "F#4": 0.09, "F#3": 0.09, "Na#1": 0.02}, "moves_for_a_longest_of_1": {"Na#1": "0.15 0.02 -0.15", "F#2": "-0.71 0.02 0.71", "F#3": "0.10 0.43 -0.12", "F#4": "0.11 -0.45 -0.10", "Ca#7": "0.30 -0.02 -0.29", "F#9": "0.02 0.05 -0.02", "F#10": "0.01 -0.07 -0.01", "F#11": "0.00 -0.06 -0.01"}, "changes_of_bonds_with_those_moves": {"F#2–F#3": 0.41, "F#2–F#4": 0.57, "Na#1–F#2": -1.21, "F#2–Ca#7": 1.42, "Na#1–F#5": 0.14, "Na#1–F#6": 0.13}, "direction_of_F#2's_move": "1° from a ⟨110⟩ direction", "by_method_with_72_sites_and_one_k_point_cm⁻¹": {"r²SCAN": 466, "PBEsol": 450, "RPBE": 463}, "methods'_range_as_%_of_their_mean": 3.6}, {"r²SCAN_wavenumber_cm⁻¹": 448, "degeneracy": 1, "lies": "2% above the host's phonon bands, but so near them that the longest longitudinal optical waves, which the cell lacks, may reach it", "motion": "F#2 moves to and fro between Na#1 and Ca#7, lengthening one distance as it shortens the other: an asymmetric stretch.", "shares_of_its_kinetic_energy": {"F#4": 0.15, "F#3": 0.13, "F#2": 0.09, "Ca#7": 0.03}, "moves_for_a_longest_of_1": {"Na#1": "0.20 -0.01 -0.19", "F#2": "-0.57 -0.10 0.53", "F#3": "0.20 -0.91 0.00", "F#4": "0.04 1.00 -0.06", "F#5": "-0.05 0.05 0.02", "Ca#7": "0.21 -0.06 -0.21", "F#8": "-0.07 -0.02 -0.07", "F#9": "0.06 -0.04 0.05", "F#10": "-0.05 0.14 -0.13", "F#11": "0.08 0.06 0.06"}, "changes_of_bonds_with_those_moves": {"F#2–F#3": -0.8, "F#2–F#4": -1.03, "Na#1–F#2": -1.06, "F#2–Ca#7": 1.07, "Na#1–F#5": 0.21, "Na#1–F#6": 0.26, "Na#1–F#8": -0.12}, "note": "In a cell of 72 sites with one k-point it changed its shape, or by over 6%, so its value is less sure, and the methods aren't compared on it."}], "light_atoms_in_r²SCAN": [{"atom": "F#2", "neighbours_Å": {"F#3": 1.685, "F#4": 1.761, "Na#1": 2.196, "Ca#7": 2.289}, "principal_axes": [{"axis": "0.02 -1.00 -0.02", "force_constant_eV/Å²": 14.5, "own_wavenumber_cm⁻¹": 456, "quartiles_cm⁻¹": [40, 610, 610]}, {"axis": "0.71 0.03 -0.70", "force_constant_eV/Å²": 11.4, "own_wavenumber_cm⁻¹": 405, "quartiles_cm⁻¹": [390, 450, 460]}, {"axis": "0.70 0.00 0.71", "force_constant_eV/Å²": 3.48, "own_wavenumber_cm⁻¹": 223, "quartiles_cm⁻¹": [110, 180, 270]}]}, {"atom": "Na#1", "neighbours_Å": {"F#2": 2.196, "F#5": 2.204, "F#6": 2.21, "F#8": 2.426, "F#9": 2.428, "F#10": 2.476, "F#11": 2.479}, "principal_axes": [{"axis": "-0.70 -0.05 0.71", "force_constant_eV/Å²": 7.18, "own_wavenumber_cm⁻¹": 291, "quartiles_cm⁻¹": [220, 270, 310]}, {"axis": "-0.03 1.00 0.04", "force_constant_eV/Å²": 3.4, "own_wavenumber_cm⁻¹": 201, "quartiles_cm⁻¹": [130, 180, 240]}, {"axis": "-0.71 0.01 -0.70", "force_constant_eV/Å²": 1.76, "own_wavenumber_cm⁻¹": 144, "quartiles_cm⁻¹": [110, 120, 140]}]}], "bonds_by_method_with_72_sites_and_one_k_point_Å": {"F#2–F#3": {"r²SCAN": 1.687, "PBEsol": 1.712, "RPBE": 1.728}, "mean from Na#1 to F#2, F#5 and F#6": {"r²SCAN": 2.201, "PBEsol": 2.215, "RPBE": 2.205}}, "host_crystal": {"primitive_cell_Å": ["2.7193 -2.7193 0.0000", "-2.7193 0.0000 -2.7193", "2.7193 2.7193 0.0000"], "supercell_matrices": {"120 sites": [[-4, -3, -1], [-2, 2, 1], [-2, -3, -4]], "72 sites": [[-2, -3, 0], [-2, -3, -3], [2, -1, 1]]}}, "run_times": ["r²SCAN relaxation, force constants and local modes, in VASP, in the small cell (73 atoms): 5,358 s on 16 vCPUs (Intel Xeon).", "r²SCAN relaxation, force constants and local modes, in VASP, in the main cell (121 atoms): 7,269 s on 32 vCPUs (AMD EPYC).", "r²SCAN relaxation and displacements, in VASP, in the small cell (73 atoms): 1,665 s on 16 vCPUs (AMD EPYC).", "HSE06 relaxation and displacements, in VASP, in the small cell (73 atoms): 4,406 s on 32 vCPUs (Intel Xeon).", "PBEsol relaxation and displacements, in VASP, in the small cell (73 atoms): 1,028 s on 16 vCPUs (AMD EPYC).", "RPBE relaxation and displacements, in VASP, in the small cell (73 atoms): 864 s on 16 vCPUs (AMD EPYC).", "r²SCAN single point at another spin, in VASP, in the small cell (73 atoms): 240 s on 16 vCPUs (AMD EPYC)."]}